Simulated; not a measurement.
{"material": "Ibam SiS₂(010) on R-3c CaCO₃(10-14)", "family": "junctions of semiconductors and insulators", "design": {"substrate": "CaCO3", "film": "SiS2", "fit": 1}, "method": "One abrupt interface between two stoichiometric slabs in vacuum, at 0 K, with the film strained to the substrate. Indices are on the axes of each space group's standard setting. Each crystal was relaxed beforehand in r²SCAN+rVV10 in VASP. The learned potential PET-MAD ranked its faces and endings, and with D3 chose the arrangement, and but for magnetic metals and some other magnets set the film's thinning and inner displacements and each slab's far face, which DFT holds as they are. r²SCAN+rVV10 in our DFT code (PAW, 480 eV, dipole correction) relaxed up to 6 Å on each side of the interface, and the same atoms of each slab alone, for up to three pairs of endings. The values are those of the pair with the highest work of separation less the cost of its two cuts, which is the potential's less what the bare slabs gain in DFT. Band edges are those of the unstrained bulk crystals in HSE06, plus any spin–orbit shift from r²SCAN in VASP, lined up by the atoms' potentials in each slab's middle, and followed to the interface along any field there.", "check_against_measurements": {"summary": "The valence offsets were compared with published measurements on 103 pairs, whatever face was measured, and the conduction offsets on 40, many of them derived from measured gaps. They were 0.91 and 0.93 eV off (root mean square). Half of the valence offsets were within 0.38 eV, but 19 missed by over 1 eV, and the worst by 3.9 eV. Sorted afterwards, those with a face that is said to be made neutral by a partly filled plane, or with a warning of a field, did no better than predicting no change, and those with a gap of over 6 eV were about 1.2 eV off. The work and the dipole are unchecked. About a fifth of the library was added after this comparison: most of its magnets, ordered alloys and semimetals, every crystal of over 24 atoms, and those with Pr, Nd or a noble gas.", "properties": {"valence offset": {"bar": "missed, with a mean error in a change of 0.92 eV, against a bar of 0.35 and 1.76 for predicting no change", "least_change_taken_as_resolved": "0.95 eV"}, "conduction offset": {"bar": "missed, with a mean error in a change of 0.70 eV, against a bar of 0.35 and 1.42 for predicting no change", "least_change_taken_as_resolved": "0.95 eV"}}}, "known_limit": "Our DFT code often warns that a k-mesh, which is shifted off Γ, lacks the crystal's symmetry. For 107 bulk crystals with that warning, the HSE06 gaps were within 0.1 eV of VASP's. Its effect on the slabs is untested.", "warnings": ["Nothing tests how far the two crystals would react in time, or whether this interface could be grown. Other faces, endings or oxygen contents can give very different values."], "substrate": {"formula": "CaCO3", "space_group": "R-3c", "lattice_lengths_A": [5.006, 5.006, 16.782], "face": "(10-14)", "cells_in_the_ending": 1, "outer_planes_before_relaxing": "O₂, Ca₂C₂O₂ at 0.8 Å, O₂ at 1.6 Å", "on_the_relaxed_bare_face": "each element's outermost atom lies at a depth of 0.0 Å for O, 0.6 Å for C and 0.7 Å for Ca", "hse06_gap_eV": 7.13, "r2scan_rvv10_gap_without_spin_orbit_coupling_eV": 5.76, "spin_orbit_coupling_included": false, "bare_ionisation_energy_eV": 7.44, "bare_electron_affinity_eV": 0.31}, "film": {"formula": "SiS2", "space_group": "Ibam", "lattice_lengths_A": [5.58, 9.494, 5.525], "face": "(010)", "cells_in_the_ending": 1, "outer_planes_before_relaxing": "S₂, Si₂ at 1.1 Å, S₂ at 2.3 Å", "on_the_relaxed_bare_face": "each element's outermost atom lies at a depth of 0.0 Å for S and 1.2 Å for Si", "note": "The lattice lengths are the unstrained crystal's, and the bare levels the strained film's.", "hse06_gap_eV": 3.88, "r2scan_rvv10_gap_without_spin_orbit_coupling_eV": 3.13, "spin_orbit_coupling_included": false, "bare_ionisation_energy_eV": 6.88, "bare_electron_affinity_eV": 3.0}, "fit": "4 cells of SiS₂(010) on 3 of CaCO₃(10-14), with [101] along [20-2-1], in 120.8 Å² and 276 atoms; the film is strained by +2.5% and −4.4% in the plane and +1.8% along its normal", "values": {"valence_offset_eV": 0.32, "conduction_offset_eV": -2.94, "work_of_separation_J_per_m2": 0.29, "shortest_distance_across_A": 2.96, "interface_dipole_eV": -0.25, "alignment": "straddling (type I), with the lower conduction edge in SiS₂ and the higher valence edge in SiS₂"}, "standard_errors": {}, "definitions": {"valence_offset_eV": "The film's valence edge less the substrate's.", "conduction_offset_eV": "The film's conduction edge less the substrate's.", "work_of_separation_J_per_m2": "The energy to part the interface into two relaxed slabs, with the film still strained.", "shortest_distance_across_A": "The shortest distance between an atom of the substrate and one of the film.", "interface_dipole_eV": "How far joining raises the film's levels against the substrate's, from where a common vacuum level puts them."}, "search": ["the learned potential PET-MAD, with D3's dispersion, relaxed 32 placings, and has a work of separation of 0.29 J/m² for this one", "CaCO₃ ends, before relaxing and in one cell of its face, in O₂, Ca₂C₂O₂ at 0.8 Å, O₂ at 1.6 Å", "SiS₂ ends, before relaxing and in one cell of its face, in S₂, Si₂ at 1.1 Å, S₂ at 2.3 Å"], "other_endings": [], "bonding": "shortest distance across 2.96 Å (S–O, the film's atom first); contacts within 1.17 times their covalent radii and 0.7 Å of both atoms' shortest: S–Ca 3.3 per nm² at 3.06–3.23 Å", "structure": {"cell_A": [[0.0, 8.044, 0.0], [-15.019, 0.0, 0.0], [0.0, 0.0, 50.4]], "symbols": "O O Ca Ca C C O O O O O O Ca Ca C C O O O O O O Ca Ca C C O O O O O O Ca Ca C C O O O O O O Ca Ca C C O O O O O O Ca Ca C C O O O O O O Ca Ca C C O O O O O O Ca Ca C C O O O O O O Ca Ca C C O O O O O O Ca Ca C C O O O O O O Ca Ca C C O O O O O O Ca Ca C C O O O O O O Ca Ca C C O O O O O O Ca Ca C C O O O O O O Ca Ca C C O O O O O O Ca Ca C C O O O O O O Ca Ca C C O O O O O O Ca Ca C C O O O O S S Si Si S S S S Si Si S S S S Si Si S S S S Si Si S S S S Si Si S S S S Si Si S S S S Si Si S S S S Si Si S S S S Si Si S S S S Si Si S S S S Si Si S S S S Si Si S S S S Si Si S S S S Si Si S S S S Si Si S S S S Si Si S S", "substrate_atoms": 180, "positions_from_the_learned_potential_A": [[-5.83, 1.81, 7.36], [-9.2, 5.83, 7.37], [-7.53, 4.45, 8.12], [-7.49, 0.43, 8.12], [-9.99, 6.56, 8.04], [-10.05, 2.53, 8.04], [-6.27, 6.44, 7.94], [-8.76, 2.42, 7.94], [-9.51, 7.47, 8.83], [-5.52, 3.44, 8.84], [-8.12, 4.85, 10.31], [-6.9, 0.83, 10.31], [-10.01, 7.7, 11.09], [-10.02, 3.68, 11.09], [-7.52, 1.65, 11.09], [-7.5, 5.67, 11.09], [-8.8, 1.68, 11.1], [-6.22, 5.7, 11.1], [-6.85, 2.43, 11.86], [-8.17, 6.45, 11.87], [-5.65, 7.95, 13.34], [-9.37, 3.93, 13.34], [-7.51, 2.72, 14.11], [-7.51, 6.74, 14.11], [-10.01, 4.73, 14.11], [-10.01, 0.71, 14.11], [-6.3, 4.73, 14.11], [-8.72, 0.71, 14.11], [-9.37, 5.53, 14.89], [-5.65, 1.51, 14.89], [-8.16, 3.02, 16.35], [-6.86, 7.04, 16.35], [-10.01, 5.84, 17.13], [-10.01, 1.81, 17.13], [-7.51, 7.85, 17.13], [-7.51, 3.82, 17.13], [-8.8, 7.85, 17.13], [-6.22, 3.82, 17.13], [-6.86, 0.61, 17.91], [-8.16, 4.63, 17.91], [-5.68, 6.09, 19.35], [-9.34, 2.05, 19.35], [-7.51, 0.81, 20.16], [-7.5, 4.82, 20.15], [-10.03, 2.85, 20.08], [-9.97, 6.94, 20.2], [-6.31, 2.81, 20.17], [-8.69, 6.83, 20.2], [-9.41, 3.65, 20.88], [-5.58, 7.7, 20.88], [-7.64, 0.85, 22.49], [-7.37, 4.8, 22.48], [-9.86, 4.08, 23.1], [-9.92, 0.2, 23.24], [-7.51, 5.84, 23.26], [-7.46, 1.83, 23.34], [-8.71, 6.21, 23.55], [-6.25, 2.18, 23.62], [-6.46, 6.37, 23.74], [-8.49, 2.35, 23.88], [-0.82, 1.81, 7.36], [-4.19, 5.83, 7.37], [-2.53, 4.45, 8.12], [-2.49, 0.43, 8.12], [-4.98, 6.56, 8.04], [-5.04, 2.53, 8.04], [-1.26, 6.44, 7.94], [-3.76, 2.42, 7.94], [-4.5, 7.47, 8.83], [-0.51, 3.44, 8.84], [-3.12, 4.85, 10.31], [-1.89, 0.83, 10.31], [-5.0, 7.7, 11.09], [-5.01, 3.68, 11.09], [-2.51, 1.65, 11.09], [-2.5, 5.67, 11.09], [-3.8, 1.68, 11.1], [-1.22, 5.7, 11.1], [-1.84, 2.43, 11.86], [-3.17, 6.45, 11.87], [-0.65, 7.95, 13.34], [-4.36, 3.93, 13.34], [-2.5, 2.72, 14.11], [-2.5, 6.74, 14.11], [-5.01, 4.73, 14.11], [-5.01, 0.71, 14.11], [-1.29, 4.73, 14.11], [-3.72, 0.71, 14.11], [-4.36, 5.53, 14.89], [-0.65, 1.51, 14.89], [-3.15, 3.02, 16.35], [-1.86, 7.04, 16.35], [-5.01, 5.84, 17.13], [-5.01, 1.81, 17.13], [-2.5, 7.85, 17.13], [-2.5, 3.82, 17.13], [-3.79, 7.85, 17.13], [-1.21, 3.82, 17.13], [-1.86, 0.61, 17.91], [-3.15, 4.63, 17.91], [-0.67, 6.14, 19.36], [-4.32, 2.18, 19.4], [-2.51, 0.86, 20.16], [-2.5, 4.87, 20.16], [-5.03, 2.92, 20.17], [-4.98, 6.89, 20.08], [-1.27, 2.87, 20.13], [-3.71, 6.88, 20.02], [-4.48, 3.79, 20.94], [-0.6, 7.76, 20.88], [-3.14, 1.17, 22.38], [-1.82, 5.32, 22.31], [-5.08, 4.23, 23.2], [-5.1, 0.08, 23.08], [-2.42, 6.11, 23.15], [-2.51, 2.1, 23.06], [-3.72, 6.17, 23.12], [-1.22, 2.03, 23.15], [-1.74, 6.79, 23.97], [-3.15, 3.04, 23.6], [-10.84, 1.81, 7.36], [-14.21, 5.83, 7.37], [-12.54, 4.45, 8.12], [-12.5, 0.43, 8.12], [-15.0, 6.56, 8.04], [-0.04, 2.53, 8.04], [-11.28, 6.44, 7.94], [-13.77, 2.42, 7.94], [-14.52, 7.47, 8.83], [-10.53, 3.44, 8.84], [-13.13, 4.85, 10.31], [-11.91, 0.83, 10.31], [-15.02, 7.7, 11.09], [-0.01, 3.68, 11.09], [-12.53, 1.65, 11.09], [-12.51, 5.67, 11.09], [-13.81, 1.68, 11.1], [-11.23, 5.7, 11.1], [-11.86, 2.43, 11.86], [-13.18, 6.45, 11.87], [-10.66, 7.95, 13.34], [-14.37, 3.93, 13.34], [-12.52, 2.72, 14.11], [-12.52, 6.74, 14.11], [-15.02, 4.73, 14.11], [-15.02, 0.71, 14.11], [-11.3, 4.73, 14.11], [-13.73, 0.71, 14.11], [-14.37, 5.53, 14.89], [-10.66, 1.51, 14.89], [-13.16, 3.02, 16.35], [-11.87, 7.04, 16.35], [-15.02, 5.84, 17.13], [-15.02, 1.81, 17.13], [-12.52, 7.85, 17.13], [-12.52, 3.82, 17.13], [-13.81, 7.85, 17.13], [-11.23, 3.82, 17.13], [-11.87, 0.61, 17.91], [-13.16, 4.63, 17.91], [-10.68, 6.21, 19.41], [-14.35, 2.1, 19.36], [-12.5, 0.84, 20.17], [-12.49, 4.89, 20.17], [-15.01, 2.89, 20.13], [-15.01, 6.92, 20.11], [-11.3, 2.86, 20.01], [-13.72, 6.89, 20.09], [-14.38, 3.71, 20.9], [-10.54, 7.79, 20.98], [-13.12, 1.19, 22.36], [-11.78, 5.2, 22.37], [-15.01, 4.08, 23.1], [-15.01, 0.01, 23.1], [-12.4, 6.08, 23.11], [-12.55, 2.07, 23.13], [-13.7, 6.08, 23.09], [-11.26, 2.16, 23.1], [-11.75, 6.91, 23.81], [-13.26, 2.79, 23.89], [-5.69, 2.31, 43.04], [-9.24, 2.76, 43.03], [-9.34, 4.55, 41.88], [-7.46, 2.53, 41.88], [-7.37, 0.74, 40.73], [-7.56, 4.33, 40.73], [-9.44, 2.33, 38.11], [-5.49, 2.75, 38.11], [-5.58, 4.55, 36.98], [-7.46, 6.56, 36.96], [-7.36, 4.76, 35.83], [-7.56, 0.32, 35.83], [-5.68, 2.33, 33.28], [-9.24, 2.75, 33.27], [-9.34, 4.55, 32.15], [-7.46, 2.54, 32.13], [-7.36, 0.74, 31.0], [-7.56, 4.34, 31.0], [-9.42, 2.33, 28.48], [-5.46, 2.67, 28.43], [-9.35, 0.52, 27.36], [-11.15, 2.58, 27.26], [-7.51, 4.65, 26.33], [-11.16, 4.4, 26.13], [-13.2, 2.31, 43.04], [-1.73, 2.76, 43.03], [-1.83, 4.55, 41.88], [-14.97, 2.53, 41.88], [-14.88, 0.74, 40.73], [-0.05, 4.33, 40.73], [-1.93, 2.33, 38.11], [-13.0, 2.75, 38.11], [-13.09, 4.55, 36.98], [-14.97, 6.56, 36.96], [-14.87, 4.76, 35.83], [-0.05, 0.32, 35.83], [-13.19, 2.33, 33.28], [-1.73, 2.75, 33.27], [-1.83, 4.55, 32.15], [-14.97, 2.54, 32.13], [-14.87, 0.74, 31.0], [-0.05, 4.34, 31.0], [-1.92, 2.37, 28.24], [-12.97, 2.82, 28.33], [-1.8, 0.58, 27.1], [-3.75, 2.55, 27.17], [-14.82, 4.8, 26.06], [-3.96, 4.4, 26.12], [-9.45, 6.33, 43.04], [-13.0, 6.78, 43.03], [-13.09, 0.53, 41.88], [-11.22, 6.56, 41.88], [-11.12, 4.76, 40.73], [-11.31, 0.31, 40.73], [-13.19, 6.35, 38.11], [-9.24, 6.77, 38.11], [-9.34, 0.53, 36.98], [-11.21, 2.54, 36.96], [-11.12, 0.74, 35.83], [-11.31, 4.34, 35.83], [-9.44, 6.35, 33.28], [-13.0, 6.77, 33.27], [-13.09, 0.53, 32.15], [-11.21, 6.56, 32.13], [-11.12, 4.76, 31.0], [-11.31, 0.32, 31.0], [-13.15, 6.39, 28.33], [-9.3, 6.79, 28.52], [-13.01, 4.6, 27.18], [-14.91, 6.62, 27.17], [-11.1, 0.76, 26.16], [-14.93, 0.44, 26.11], [-1.94, 6.33, 43.04], [-5.49, 6.78, 43.03], [-5.58, 0.53, 41.88], [-3.71, 6.56, 41.88], [-3.61, 4.76, 40.73], [-3.8, 0.31, 40.73], [-5.68, 6.35, 38.11], [-1.73, 6.77, 38.11], [-1.83, 0.53, 36.98], [-3.7, 2.54, 36.96], [-3.61, 0.74, 35.83], [-3.8, 4.34, 35.83], [-1.93, 6.35, 33.28], [-5.49, 6.77, 33.27], [-5.58, 0.53, 32.15], [-3.7, 6.56, 32.13], [-3.61, 4.76, 31.0], [-3.8, 0.32, 31.0], [-5.73, 6.32, 28.49], [-1.73, 6.82, 28.23], [-5.68, 4.51, 27.38], [-7.54, 6.5, 27.36], [-3.61, 0.77, 25.98], [-7.6, 0.23, 26.18]], "relaxed_positions_A": [[-5.83, 1.81, 7.36], [-9.2, 5.83, 7.37], [-7.53, 4.45, 8.12], [-7.49, 0.43, 8.12], [-9.99, 6.56, 8.04], [-10.05, 2.53, 8.04], [-6.27, 6.44, 7.94], [-8.76, 2.42, 7.94], [-9.51, 7.47, 8.83], [-5.52, 3.44, 8.84], [-8.12, 4.85, 10.31], [-6.9, 0.83, 10.31], [-10.01, 7.7, 11.09], [-10.02, 3.68, 11.09], [-7.52, 1.65, 11.09], [-7.5, 5.67, 11.09], [-8.8, 1.68, 11.1], [-6.22, 5.7, 11.1], [-6.85, 2.43, 11.86], [-8.17, 6.45, 11.87], [-5.65, 7.95, 13.34], [-9.37, 3.93, 13.34], [-7.51, 2.72, 14.11], [-7.51, 6.74, 14.11], [-10.01, 4.73, 14.11], [-10.01, 0.71, 14.11], [-6.3, 4.73, 14.11], [-8.72, 0.71, 14.11], [-9.37, 5.53, 14.89], [-5.65, 1.51, 14.89], [-8.16, 3.02, 16.35], [-6.86, 7.04, 16.35], [-10.01, 5.84, 17.13], [-10.01, 1.81, 17.13], [-7.51, 7.85, 17.13], [-7.51, 3.82, 17.13], [-8.8, 7.85, 17.13], [-6.22, 3.82, 17.13], [-6.86, 0.61, 17.91], [-8.16, 4.63, 17.91], [-5.68, 6.1, 19.35], [-9.34, 2.05, 19.35], [-7.51, 0.82, 20.15], [-7.5, 4.83, 20.13], [-10.03, 2.86, 20.08], [-9.97, 6.96, 20.2], [-6.31, 2.81, 20.17], [-8.69, 6.84, 20.21], [-9.41, 3.66, 20.87], [-5.58, 7.73, 20.86], [-7.63, 0.87, 22.48], [-7.38, 4.83, 22.47], [-9.86, 4.1, 23.07], [-9.92, 0.22, 23.21], [-7.52, 5.86, 23.26], [-7.46, 1.85, 23.33], [-8.71, 6.23, 23.56], [-6.26, 2.2, 23.62], [-6.46, 6.39, 23.74], [-8.5, 2.36, 23.87], [-0.82, 1.81, 7.36], [-4.19, 5.83, 7.37], [-2.53, 4.45, 8.12], [-2.49, 0.43, 8.12], [-4.98, 6.56, 8.04], [-5.04, 2.53, 8.04], [-1.26, 6.44, 7.94], [-3.76, 2.42, 7.94], [-4.5, 7.47, 8.83], [-0.51, 3.44, 8.84], [-3.12, 4.85, 10.31], [-1.89, 0.83, 10.31], [-5.0, 7.7, 11.09], [-5.01, 3.68, 11.09], [-2.51, 1.65, 11.09], [-2.5, 5.67, 11.09], [-3.8, 1.68, 11.1], [-1.22, 5.7, 11.1], [-1.84, 2.43, 11.86], [-3.17, 6.45, 11.87], [-0.65, 7.95, 13.34], [-4.36, 3.93, 13.34], [-2.5, 2.72, 14.11], [-2.5, 6.74, 14.11], [-5.01, 4.73, 14.11], [-5.01, 0.71, 14.11], [-1.29, 4.73, 14.11], [-3.72, 0.71, 14.11], [-4.36, 5.53, 14.89], [-0.65, 1.51, 14.89], [-3.15, 3.02, 16.35], [-1.86, 7.04, 16.35], [-5.01, 5.84, 17.13], [-5.01, 1.81, 17.13], [-2.5, 7.85, 17.13], [-2.5, 3.82, 17.13], [-3.79, 7.85, 17.13], [-1.21, 3.82, 17.13], [-1.86, 0.61, 17.91], [-3.15, 4.63, 17.91], [-0.67, 6.14, 19.36], [-4.31, 2.2, 19.39], [-2.51, 0.87, 20.14], [-2.5, 4.88, 20.14], [-5.03, 2.94, 20.17], [-4.98, 6.9, 20.07], [-1.27, 2.88, 20.13], [-3.71, 6.89, 20.01], [-4.48, 3.81, 20.94], [-0.6, 7.78, 20.87], [-3.12, 1.18, 22.38], [-1.83, 5.33, 22.31], [-5.08, 4.26, 23.17], [-5.1, 0.1, 23.05], [-2.43, 6.12, 23.15], [-2.52, 2.11, 23.06], [-3.72, 6.2, 23.14], [-1.23, 2.06, 23.16], [-1.73, 6.8, 23.97], [-3.18, 3.04, 23.62], [-10.84, 1.81, 7.36], [-14.21, 5.83, 7.37], [-12.54, 4.45, 8.12], [-12.5, 0.43, 8.12], [-15.0, 6.56, 8.04], [-0.04, 2.53, 8.04], [-11.28, 6.44, 7.94], [-13.77, 2.42, 7.94], [-14.52, 7.47, 8.83], [-10.53, 3.44, 8.84], [-13.13, 4.85, 10.31], [-11.91, 0.83, 10.31], [-15.02, 7.7, 11.09], [-0.01, 3.68, 11.09], [-12.53, 1.65, 11.09], [-12.51, 5.67, 11.09], [-13.81, 1.68, 11.1], [-11.23, 5.7, 11.1], [-11.86, 2.43, 11.86], [-13.18, 6.45, 11.87], [-10.66, 7.95, 13.34], [-14.37, 3.93, 13.34], [-12.52, 2.72, 14.11], [-12.52, 6.74, 14.11], [-15.02, 4.73, 14.11], [-15.02, 0.71, 14.11], [-11.3, 4.73, 14.11], [-13.73, 0.71, 14.11], [-14.37, 5.53, 14.89], [-10.66, 1.51, 14.89], [-13.16, 3.02, 16.35], [-11.87, 7.04, 16.35], [-15.02, 5.84, 17.13], [-15.02, 1.81, 17.13], [-12.52, 7.85, 17.13], [-12.52, 3.82, 17.13], [-13.81, 7.85, 17.13], [-11.23, 3.82, 17.13], [-11.87, 0.61, 17.91], [-13.16, 4.63, 17.91], [-10.68, 6.23, 19.41], [-14.35, 2.11, 19.36], [-12.5, 0.85, 20.15], [-12.49, 4.9, 20.15], [-15.01, 2.9, 20.13], [-15.01, 6.93, 20.11], [-11.31, 2.87, 20.02], [-13.73, 6.9, 20.09], [-14.38, 3.73, 20.89], [-10.53, 7.82, 20.97], [-13.12, 1.21, 22.35], [-11.79, 5.22, 22.36], [-15.0, 4.1, 23.07], [-15.01, 0.03, 23.07], [-12.4, 6.1, 23.1], [-12.55, 2.08, 23.13], [-13.7, 6.1, 23.1], [-11.26, 2.17, 23.11], [-11.74, 6.93, 23.8], [-13.26, 2.82, 23.88], [-5.7, 2.32, 42.99], [-9.25, 2.76, 42.98], [-9.35, 4.55, 41.83], [-7.47, 2.54, 41.82], [-7.37, 0.75, 40.68], [-7.57, 4.33, 40.68], [-9.44, 2.33, 38.06], [-5.49, 2.75, 38.06], [-5.59, 4.55, 36.93], [-7.47, 6.57, 36.91], [-7.37, 4.76, 35.78], [-7.57, 0.33, 35.78], [-5.69, 2.33, 33.23], [-9.25, 2.75, 33.22], [-9.35, 4.55, 32.1], [-7.47, 2.54, 32.07], [-7.37, 0.74, 30.95], [-7.57, 4.35, 30.94], [-9.42, 2.35, 28.47], [-5.48, 2.67, 28.41], [-9.35, 0.54, 27.36], [-11.15, 2.6, 27.26], [-7.52, 4.66, 26.32], [-11.17, 4.41, 26.13], [-13.21, 2.32, 42.99], [-1.74, 2.76, 42.98], [-1.84, 4.55, 41.83], [-14.98, 2.54, 41.82], [-14.88, 0.75, 40.68], [-0.06, 4.33, 40.68], [-1.93, 2.33, 38.06], [-13.0, 2.75, 38.06], [-13.1, 4.55, 36.93], [-14.98, 6.57, 36.91], [-14.88, 4.76, 35.78], [-0.06, 0.33, 35.78], [-13.2, 2.33, 33.23], [-1.74, 2.75, 33.22], [-1.84, 4.55, 32.1], [-14.98, 2.54, 32.07], [-14.88, 0.74, 30.95], [-0.06, 4.35, 30.94], [-1.94, 2.37, 28.24], [-12.97, 2.83, 28.34], [-1.82, 0.58, 27.09], [-3.77, 2.55, 27.15], [-14.82, 4.8, 26.05], [-3.96, 4.41, 26.12], [-9.46, 6.34, 42.99], [-13.0, 6.79, 42.98], [-13.1, 0.53, 41.83], [-11.23, 6.56, 41.82], [-11.13, 4.77, 40.68], [-11.32, 0.31, 40.68], [-13.2, 6.36, 38.06], [-9.25, 6.77, 38.06], [-9.35, 0.53, 36.93], [-11.22, 2.54, 36.91], [-11.13, 0.74, 35.78], [-11.32, 4.35, 35.78], [-9.44, 6.36, 33.23], [-13.0, 6.77, 33.22], [-13.1, 0.53, 32.1], [-11.22, 6.57, 32.07], [-11.13, 4.76, 30.95], [-11.32, 0.33, 30.94], [-13.17, 6.4, 28.32], [-9.3, 6.8, 28.52], [-13.02, 4.61, 27.18], [-14.93, 6.63, 27.15], [-11.1, 0.77, 26.17], [-14.94, 0.45, 26.11], [-1.95, 6.34, 42.99], [-5.49, 6.79, 42.98], [-5.59, 0.53, 41.83], [-3.72, 6.56, 41.82], [-3.62, 4.77, 40.68], [-3.81, 0.31, 40.68], [-5.69, 6.36, 38.06], [-1.74, 6.77, 38.06], [-1.84, 0.53, 36.93], [-3.71, 2.54, 36.91], [-3.62, 0.74, 35.78], [-3.81, 4.35, 35.78], [-1.93, 6.36, 33.23], [-5.49, 6.77, 33.22], [-5.59, 0.53, 32.1], [-3.71, 6.57, 32.07], [-3.62, 4.76, 30.95], [-3.81, 0.33, 30.94], [-5.75, 6.33, 28.49], [-1.73, 6.82, 28.23], [-5.69, 4.52, 27.37], [-7.54, 6.52, 27.35], [-3.62, 0.78, 25.98], [-7.59, 0.25, 26.19]], "largest_force_eV_per_A": 0.165}, "run_times": ["structure search with the learned potential PET-MAD and D3 (276 atoms): 1,856 s on 16 vCPUs (AMD EPYC).", "r²SCAN+rVV10 potentials and edges of a bulk crystal in our DFT code, 2 runs (6 to 10 atoms): 4 to 12 s each on 16 vCPUs (AMD EPYC, Intel Xeon).", "HSE06 band edges of a bulk crystal in our DFT code, 2 runs (6 to 10 atoms): 6 to 7 s each on 16 vCPUs (AMD EPYC).", "r²SCAN+rVV10 relaxation of a slab in our DFT code, 3 runs (96 to 276 atoms): 51 to 1,169 s each on 16 vCPUs (AMD EPYC).", "r²SCAN+rVV10 single point of a slab in our DFT code, 3 runs (96 to 276 atoms): 52 to 460 s each on 16 vCPUs (AMD EPYC, Intel Xeon)."]}